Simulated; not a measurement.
{"material": "amorphous Al₄₁Si₄₁Ta₁₈ oxynitride with 38% N", "family": "silicate, aluminate and oxynitride glasses", "design": {"Al": 41, "Mg": 0, "Sr": 0, "La": 0, "Y": 0, "Sc": 0, "Ta": 18, "Ti": 0, "nitrogen": 38}, "nominal_atomic_percent": {"Al": 15.87, "Si": 15.87, "Ta": 6.97, "O": 38.01, "N": 23.29}, "method": "One small cell of this glass, which a learned potential quenched from the melt. r²SCAN in the DFT code relaxed the atoms without spin, in a cell whose volume the potential had set, and HSE06 was run on the result. A gap lies between a cell's highest filled and lowest empty levels at Γ, so tail and defect states count. The formation energy is from the elements' crystals and O₂ and N₂ molecules, with no correction. The quench is many orders of magnitude faster than any real melt's, and the glass has no hydrogen or pores, so a deposited film may be denser or lighter. This composition may crystallise, unmix or lose nitrogen when it is really melted.", "check_against_measurements": "None of these values has been checked against measurements.", "atoms_in_the_cell": {"Al": 13, "N": 19, "O": 30, "Si": 12, "Ta": 6}, "shows_crystalline_order": false, "formation_energy_ev_per_atom": -2.205, "r2scan_gap_ev": 2.85, "hse06_gap_ev": 3.771, "relaxation": {"converged": true, "steps": 11, "energy_change_ev": -0.23, "largest_force_left_ev_per_angstrom": 0.039}, "structure_from_the_learned_potential": {"cubic_cell_side_angstrom": 10.001, "positions_angstrom": {"Al": [[0.157, 5.82, 9.366], [9.453, 2.957, 4.365], [9.694, 9.82, 3.627], [0.578, 4.014, 6.678], [2.471, 9.717, 4.93], [8.118, 5.726, 5.09], [5.711, 3.696, 2.386], [6.533, 9.865, 2.552], [4.642, 8.395, 0.658], [9.484, 0.595, 6.298], [2.089, 7.383, 2.993], [1.887, 8.295, 9.33], [4.836, 1.26, 5.464]], "N": [[7.371, 2.648, 8.97], [4.607, 7.588, 6.831], [9.782, 4.395, 8.33], [5.951, 2.303, 6.555], [9.487, 2.058, 0.119], [4.389, 2.516, 1.966], [7.707, 6.075, 3.117], [0.65, 9.458, 5.315], [5.532, 0.727, 3.864], [5.078, 4.447, 7.848], [2.355, 5.436, 2.858], [5.121, 5.423, 2.043], [3.099, 4.165, 0.01], [4.38, 2.28, 8.982], [3.641, 0.168, 6.314], [1.369, 5.646, 5.75], [9.083, 5.868, 0.893], [2.708, 7.825, 4.704], [0.409, 7.988, 2.698]], "O": [[4.834, 6.785, 9.625], [7.19, 1.03, 1.404], [1.134, 3.107, 4.969], [5.437, 7.303, 4.134], [9.021, 7.124, 5.609], [2.861, 0.578, 3.46], [6.388, 3.809, 4.022], [9.423, 3.838, 2.876], [8.571, 8.547, 0.141], [3.923, 3.047, 4.981], [8.715, 9.563, 7.515], [2.187, 1.71, 0.662], [8.076, 9.109, 3.105], [8.983, 1.285, 4.688], [6.642, 5.607, 6.139], [1.775, 6.576, 9.854], [9.753, 2.103, 7.228], [8.941, 4.219, 5.515], [3.276, 7.693, 1.631], [2.07, 8.288, 7.516], [0.253, 0.804, 2.299], [3.691, 8.976, 9.117], [6.228, 7.949, 1.741], [2.372, 3.728, 7.299], [7.246, 7.421, 8.242], [4.775, 9.928, 1.537], [4.077, 5.487, 5.29], [0.983, 9.618, 9.943], [9.897, 7.303, 8.216], [7.343, 3.647, 1.474]], "Si": [[3.638, 8.924, 7.415], [3.553, 2.527, 0.497], [0.718, 0.998, 0.782], [6.058, 6.634, 2.771], [8.604, 8.32, 8.517], [5.852, 2.736, 8.203], [3.523, 3.746, 8.385], [9.153, 2.854, 8.596], [4.199, 7.149, 5.195], [7.83, 2.202, 0.591], [4.267, 0.964, 2.747], [8.473, 4.822, 2.063]], "Ta": [[5.692, 6.43, 7.949], [2.43, 4.493, 4.601], [5.522, 3.99, 5.665], [0.791, 7.472, 6.092], [3.348, 5.689, 1.176], [8.798, 7.651, 1.852]]}}, "structure_relaxed_by_dft": {"cubic_cell_side_angstrom": 10.001, "positions_angstrom": {"Al": [[0.182, 5.803, 9.389], [9.439, 2.97, 4.382], [9.682, 9.825, 3.617], [0.572, 4.032, 6.699], [2.476, 9.734, 4.946], [8.08, 5.719, 5.082], [5.719, 3.686, 2.395], [6.54, 9.833, 2.529], [4.644, 8.381, 0.664], [9.484, 0.6, 6.309], [2.071, 7.419, 2.998], [1.887, 8.313, 9.36], [5.075, 1.02, 5.55]], "N": [[7.373, 2.662, 8.953], [4.595, 7.594, 6.84], [9.814, 4.381, 8.359], [5.927, 2.299, 6.554], [9.473, 2.04, 0.102], [4.409, 2.491, 1.976], [7.699, 6.053, 3.127], [0.649, 9.449, 5.317], [5.57, 0.672, 3.868], [5.09, 4.441, 7.835], [2.282, 5.453, 2.856], [5.103, 5.416, 2.065], [3.114, 4.18, 0.008], [4.377, 2.288, 8.986], [3.69, 0.141, 6.327], [1.354, 5.698, 5.792], [9.118, 5.862, 0.925], [2.716, 7.86, 4.691], [0.402, 8.032, 2.679]], "O": [[4.895, 6.8, 9.577], [7.166, 1.007, 1.366], [1.134, 3.152, 4.979], [5.422, 7.355, 4.103], [9.003, 7.121, 5.594], [2.871, 0.584, 3.476], [6.404, 3.764, 4.032], [9.42, 3.826, 2.88], [8.593, 8.521, 0.106], [3.867, 3.187, 4.868], [8.698, 9.544, 7.503], [2.177, 1.753, 0.677], [8.07, 9.087, 3.108], [8.98, 1.288, 4.706], [6.589, 5.617, 6.1], [1.782, 6.585, 9.858], [9.754, 2.112, 7.226], [8.941, 4.238, 5.534], [3.282, 7.655, 1.622], [2.054, 8.315, 7.538], [0.252, 0.825, 2.309], [3.699, 8.975, 9.139], [6.231, 7.928, 1.713], [2.385, 3.764, 7.276], [7.273, 7.374, 8.201], [4.768, 9.896, 1.574], [4.058, 5.534, 5.261], [1.002, 9.639, 9.967], [9.901, 7.289, 8.187], [7.339, 3.639, 1.466]], "Si": [[3.621, 8.917, 7.457], [3.562, 2.536, 0.515], [0.719, 1.02, 0.79], [6.063, 6.636, 2.767], [8.601, 8.293, 8.496], [5.848, 2.762, 8.205], [3.528, 3.756, 8.374], [9.158, 2.851, 8.595], [4.204, 7.177, 5.182], [7.823, 2.186, 0.571], [4.283, 0.949, 2.784], [8.476, 4.809, 2.065]], "Ta": [[5.702, 6.398, 7.905], [2.39, 4.553, 4.603], [5.447, 3.961, 5.615], [0.734, 7.504, 6.13], [3.316, 5.667, 1.215], [8.802, 7.651, 1.837]]}}, "run_times": ["a learned potential's quench at 7 K/ps in LAMMPS, 4 melts to a run, 4 runs (398 to 403 atoms): 4,607 to 5,940 s each on 4 vCPUs (AMD EPYC).", "a learned potential's quench of 6 small cells in LAMMPS (83 atoms): 206 s on 4 vCPUs (AMD EPYC).", "r²SCAN relaxation, 6 runs (80 to 83 atoms): 42 to 89 s each on 16 vCPUs (Intel Xeon).", "r²SCAN single point, 6 runs (80 to 83 atoms): 9 to 13 s each on 16 vCPUs (Intel Xeon).", "HSE06 single point, 6 runs (80 to 83 atoms): 20 to 29 s each on 16 vCPUs (Intel Xeon)."]}